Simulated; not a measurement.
{"formula": "Ba3Y2MoO9", "space_group": "P-3m1", "property": "phonon spectrum", "method": {"name": "harmonic phonons by finite displacements in r²SCAN", "program": "Our DFT code for the forces and phonopy 4.13 for the interpolation, with our own scripts for the force constants and sums", "known_error": "In our tests of r²SCAN, 11 of 136 crystals with a measured structure had an imaginary mode, and in 7 crystals whose lowest mode was at 20i to 73i cm⁻¹, VASP's lay within 9 cm⁻¹ of it."}, "notes": ["The force constants are from frozen waves at 4 distinct wavevectors, on a superlattice that is at least 12 Å across.", "The LO–TO splitting is from Born charges and ε∞ found by perturbation theory in our DFT code with r²SCAN.", "The zone's boundary is listed only where a wave doubles the cell.", "The dispersion's lines are in the reciprocal axes of the conventional cell, and run from Γ up to the wave that doubles the primitive cell. A point with * is interpolated, which is least sure for the lowest branches, and can make a real mode imaginary. At ζ = 0 the longitudinal modes have their shift for that direction.", "A negative frequency is an imaginary one.", "The remaining notes are on the crystal's structure and ground state.", "The gap in r²SCAN is typically 20 to 30% too narrow, by our tests."], "caution": "Some of these results are doubtful; see the notes after them.", "values": {"has_imaginary_modes": true, "most_imaginary_frequency_cm-1": -118, "most_imaginary_at": "A", "highest_frequency_cm-1": 807, "optical_frequencies_at_gamma_cm-1": [-93, -35, -35, 38, 50, 50, 67, 73, 73, 76, 76, 81, 83, 87, 87, 154, 154, 173, 182, 182, 195, 241, 241, 252, 261, 265, 265, 328, 328, 379, 389, 389, 405, 541, 541, 544, 544, 545, 565, 565, 764, 802], "frequencies_at_zone_boundary_cm-1": {"A": [-118, -107, -107, 50, 50, 59, 59, 76, 76, 83, 85, 89, 98, 98, 100, 103, 103, 153, 155, 169, 181, 181, 192, 192, 234, 234, 255, 255, 278, 321, 321, 363, 389, 392, 392, 403, 541, 541, 550, 550, 561, 561, 728, 738, 807], "M": [-84, 55, 59, 59, 61, 61, 65, 66, 81, 83, 93, 102, 115, 120, 128, 137, 137, 155, 174, 182, 184, 191, 210, 211, 217, 217, 246, 269, 275, 304, 349, 350, 374, 404, 404, 418, 530, 539, 544, 552, 553, 566, 731, 734, 797], "L": [-12, 48, 54, 55, 65, 65, 65, 68, 70, 76, 99, 104, 106, 108, 121, 130, 136, 176, 179, 181, 190, 196, 197, 206, 211, 228, 247, 256, 275, 276, 340, 373, 374, 390, 414, 416, 534, 536, 545, 547, 561, 568, 701, 748, 797]}, "dispersion_cm-1": {"(ζ, 0, 0)": {"ζ = 0": [-93, -35, 0, 0, 0, 38, 50, 50, 57, 67, 73, 76, 76, 77, 81, 83, 87, 124, 154, 154, 173, 182, 195, 241, 241, 242, 252, 261, 265, 304, 328, 379, 381, 389, 389, 405, 541, 544, 544, 545, 565, 565, 707, 764, 802], "ζ = 1/4*": [-80, -6, 46, 55, 61, 65, 68, 69, 70, 77, 80, 84, 92, 93, 104, 119, 120, 140, 152, 176, 181, 183, 198, 202, 231, 233, 255, 256, 279, 306, 336, 361, 384, 391, 406, 408, 539, 539, 546, 547, 561, 565, 715, 752, 800], "ζ = 1/2": [-84, 55, 59, 59, 61, 61, 65, 66, 81, 83, 93, 102, 115, 120, 128, 137, 137, 155, 174, 182, 184, 191, 210, 211, 217, 217, 246, 269, 275, 304, 349, 350, 374, 404, 404, 418, 530, 539, 544, 552, 553, 566, 731, 734, 797]}, "(ζ, ζ, 0)": {"ζ = 0": [-93, -35, 0, 0, 0, 38, 50, 50, 57, 67, 73, 76, 76, 77, 81, 83, 87, 124, 154, 154, 173, 182, 195, 241, 241, 242, 252, 261, 265, 304, 328, 379, 381, 389, 389, 405, 541, 544, 544, 545, 565, 565, 707, 764, 802], "ζ = 1/3*": [22, 43, 43, 60, 62, 62, 64, 66, 66, 80, 85, 85, 125, 125, 125, 166, 166, 168, 177, 177, 178, 184, 184, 195, 240, 240, 241, 278, 278, 307, 343, 352, 352, 404, 415, 415, 526, 539, 539, 556, 556, 562, 734, 734, 795], "ζ = 1/2": [-84, 55, 59, 59, 61, 61, 65, 66, 81, 83, 93, 102, 115, 120, 128, 137, 137, 155, 174, 182, 184, 191, 210, 211, 217, 217, 246, 269, 275, 304, 349, 350, 374, 404, 404, 418, 530, 539, 544, 552, 553, 566, 731, 734, 797]}, "(0, 0, ζ)": {"ζ = 0": [-93, -35, -35, 0, 0, 0, 38, 50, 50, 73, 73, 75, 76, 76, 81, 87, 87, 130, 154, 154, 173, 182, 182, 226, 241, 241, 261, 265, 265, 328, 328, 366, 382, 389, 389, 405, 541, 541, 544, 544, 565, 565, 708, 765, 802], "ζ = 1/4*": [-108, -87, -87, 36, 36, 63, 65, 65, 71, 71, 71, 78, 83, 83, 87, 102, 102, 130, 167, 167, 171, 189, 189, 200, 232, 232, 264, 264, 272, 324, 324, 365, 384, 390, 390, 405, 541, 541, 547, 547, 563, 563, 714, 755, 805], "ζ = 1/2": [-118, -107, -107, 50, 50, 59, 59, 76, 76, 83, 85, 89, 98, 98, 100, 103, 103, 153, 155, 169, 181, 181, 192, 192, 234, 234, 255, 255, 278, 321, 321, 363, 389, 392, 392, 403, 541, 541, 550, 550, 561, 561, 728, 738, 807]}}, "density_of_states": {"bin_width_cm-1": 50, "percent_of_modes": [2, 22, 10, 13, 8, 7, 3, 6, 5, 0, 8, 5, 0, 0, 4, 2, 1], "percent_imaginary": 3.1}, "mean_frequency_cm-1": null, "zero_point_energy_meV_per_atom": null, "vibrational_entropy_J_per_K_mol_atoms": null, "isochoric_heat_capacity_J_per_K_mol_atoms": null}, "structure": {"cell": {"a": 6.036, "c": 7.364}, "sites": [["Ba", "1a", 0, 0, 0], ["Ba", "2d", "1/3", "2/3", 0.3155], ["Y", "2d", "1/3", "2/3", 0.8288], ["Mo", "1b", 0, 0, 0.5], ["O", "3e", 0.5, 0, 0], ["O", "6i", 0.1512, 0.8488, 0.6493]], "relaxed_in": "r²SCAN", "starting_structure": "a guess, made by putting other elements into another crystal's structure, and relaxing or resizing it with learned potentials"}, "ground_state": {"method": "r²SCAN", "program": "our DFT code", "energy_above_hull_meV_per_atom": 9, "magnetic_order": "none"}, "notes_on_the_results": {"notes": ["There are imaginary modes at 4 of the 4 wavevectors that were calculated. The lowest calculated mode is 118i cm⁻¹ at A. It has 100% of its kinetic energy on O, and moves the atoms mostly perpendicular to c. O moves furthest. So the crystal would distort at 0 K, unless zero-point motion prevents it. Heat can make such a structure stable, which harmonic phonons can't show.", "The optical frequencies at Γ are without the shift of the longitudinal modes, which takes none above the highest.", "The sums over the modes don't count as values, since they need every mode to be real. With every imaginary mode, which is 3.1% of all, taken as a real one of the same size, the sums over the zone give a mean frequency of 268 cm⁻¹, a zero-point energy of 49.8 meV per atom, and at 298 K an entropy of 29.0 and a heat capacity of 20.9 J/(K·mol of atoms). The lowest gap in the spectrum runs from 418 to 526 cm⁻¹.", "The remaining notes are on the crystal's structure and ground state.", "The crystal lies 9 meV per atom above another structure of this formula, one built by analogy with a form of Ba₃Er₂MoO₉, in space group C2/c."]}, "run_times": {"this_property": ["Our DFT code, r²SCAN single point (15 atoms, 144 k-points): 19 s on 4 vCPUs (AMD EPYC).", "Our DFT code, r²SCAN single point, 56 runs: from 7 s (15 atoms, 144 k-points) to 46 s (30 atoms, 72 k-points) on 16 vCPUs, summing to 20 min.", "Our DFT code, r²SCAN DFPT permittivity and Born charges with their ground state (15 atoms, 100 k-points, further k-points of its own for the field's response): 18 s on 16 vCPUs (AMD EPYC).", "phonopy, phonon spectrum and thermal properties from given force constants (15 atoms): 9 s on 4 vCPUs (Intel Xeon).", "phonopy, phonon density of states from given force constants (15 atoms): 5 s on 4 vCPUs (Intel Xeon).", "phonopy, phonon dispersion from given force constants (15 atoms): 2 s on 4 vCPUs (Intel Xeon).", "Together these used 5.5 vCPU-hours."]}}